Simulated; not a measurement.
{"film": "amorphous In–Ga–Zn oxide (In:Ga:Zn = 3:1:1)", "defect": "one added F", "method": "Plane-wave PAW DFT in our DFT code, at the one k-point (¼, ¼, ¼) and at the film's own fixed lattice. r²SCAN found the structures, with the middle of a smooth cutoff at 330 eV in the searches and then at 540 eV. HSE06, DD-PBE0 and HISS are single points at those structures, at 510 eV. DD-PBE0 has 1/ε∞ = 0.26 of exact exchange, by the film's calculated ε∞, and HISS is a double range-separated hybrid. An even number of electrons was relaxed without spin, and then tested for a lower magnetic state in r²SCAN, but not in the hybrids. \"HSE06, relaxed\" is no single point, but has each structure converged again in HSE06. At each charge DFT relaxed starting structures about the site. Where a first round of those gave a form of the wanted sort, with an even number of electrons, a learned potential proposed more. The lowest form of that sort was taken, which needn't be the lowest in the cell. Where hops were searched, it then settled, step by step, into any lower minimum that it reaches with its charge kept, either over less than 0.2 eV or, if that minimum is no hop away, by a way no higher than its lowest hop. The film wasn't annealed about it. Only the ion F⁻ was searched, between the film's atoms or in the place of an O that it pushes out. The first starts lay within about 3.5 Å of the chosen O, and were followed wherever they relaxed to. A hop moves the defect by over 1.5 Å, or changes which anions are bonded to each other. It keeps its charge all the way, and in r²SCAN has a barrier back of at least 0.15 eV. Ways on which the charge leaves for a band weren't aimed at, and don't count. A move of under 2.5 Å counts only if the ion both loses a metal and gains one. Changing places with an O was hardly searched. A hop may only cross the void that it's in, and leaving that can take several times as much, so the lowest doesn't show how mobile it is. A hop's barrier is r²SCAN's highest saddle over the start, with no zero-point energy or correction for images. Where it has several, those within 0.1 eV of that one were tested too, and some lower ones, as where its prefactor is large. Its rate adds the waiting time over any of them that lengthens the wait by a quarter or more in some method. An untested one may still be the slowest. A rate is along that one way, and counts no time in any minimum but the start. A hop's end may fall further. A single hop may be undone, so these aren't the activation energies of diffusion. Rates are from harmonic transition-state theory with quantum modes and no thermal expansion, times Skodje and Truhlar's tunnelling factor for a parabolic barrier. A prefactor is one saddle's rate divided by exp(−barrier/kT), so it includes the zero-point energy, which the barrier leaves out. Every method's rate has r²SCAN's prefactor, in which any other mode within 15 cm⁻¹ of zero counts as 15. A hop is a site's lowest of its sort in r²SCAN, even where the defect would sooner ionise. A site has no value where none of that sort was converged, and may have none where its search suggests a lower one, so those that have one needn't be typical. Nor has it one in a method in which the hop is shallow, with a filled level at its start or a counted saddle over the conduction edge or within 0.3 eV of it. Of a site's hops that end with the same sort of bonds among anions, only the lowest counts, and none does where a lower way was left unjoined. Two sites that lead to one form and hop count once. Each quantity is over the sites that have it in all the methods shown, if there are at least four, and a method that lacks over a fifth of its sites isn't shown. Any groups are by the metals about the defect's anion at the start.", "film's_making": "The film is modelled by 8 cubic, periodic and stoichiometric cells of 168 atoms, with no surface and no hydrogen of their own. A learned potential cooled each from a melt, at 10 K/ps from 1,900 to 700 K, at no pressure. r²SCAN relaxed the cells to zero pressure, though a cube keeps a shear stress of about 1 GPa, and aged them: it put a vacancy (neutral, and +2) or a proton at each O, or a hydride beside each metal atom, relaxed, undid that and relaxed again, and kept any form that was over 0.04 eV lower with no O–O or metal–metal bond. A wider search can still find lower ones. A sputtered or ALD film isn't made so, and its structure may differ.", "known_errors": {"hops": "At 14 sites of seven such defects in two compositions, r²SCAN's search was repeated with about twice the starts and paths. Two, of F and Cl in an O's place, found lower starts and hadn't ended. Of the others' 14 lowest barriers, eight stayed within 0.05 eV, and six fell, by 3 to 23%, so a lower hop is often missed. Converged again in cells four times as large, in r²SCAN at the lower cutoff, 13 barriers moved by 0.06 eV (root mean square; 4% of their mean), and one of them by about 20%. Another, which moves 26 atoms, didn't converge there. At the same structures, 94 r²SCAN barriers, none of them O₂'s, differed in VASP by 0.05 eV (root mean square; 4% of their mean), and the oxide ion's by 9%. Against the RPA at the same structures, 131 barriers of F, Cl, N₂ and the oxide ion differed by 8% in r²SCAN, 4% in HSE06, 5% in DD-PBE0 and 14% in HISS (root mean squares, over their mean of 1.3 eV). These defects' prefactors weren't tested, and nor was the harmonic approximation."}, "lab_check": {"hops": "We know of no measured barrier or rate that is surely this defect's, so these values are unchecked."}, "density_g/cm³": 6.27, "sites": "16 in 8 cells, each an O that was chosen at random, apart from its cell's others", "sites_at_which_a_hop_was_found,_by_charge": {"−1": 16}, "the barrier of the lowest hop found at charge −1 (F moves to another place), in eV": {"sites": 14, "mean": {"r²SCAN": 0.87, "HSE06": 0.89, "DD-PBE0": 0.9, "HISS": 0.96, "HSE06, relaxed": 0.89}, "standard_deviation": {"r²SCAN": 0.28, "HSE06": 0.29, "DD-PBE0": 0.29, "HISS": 0.33, "HSE06, relaxed": 0.29}, "least": {"r²SCAN": 0.37, "HSE06": 0.4, "DD-PBE0": 0.41, "HISS": 0.48, "HSE06, relaxed": 0.37}, "most": {"r²SCAN": 1.34, "HSE06": 1.34, "DD-PBE0": 1.34, "HISS": 1.62, "HSE06, relaxed": 1.35}, "HSE06's_mean_by_the_metals": {"In2": "0.84 at 5 sites", "In3": "0.84 at 5 sites"}}, "log10 of the rate per second of the lowest hop found at charge −1 (F moves to another place), at 100 °C": {"sites": 14, "mean": {"r²SCAN": 1.3, "HSE06": 1.0, "DD-PBE0": 0.9, "HISS": 0.1, "HSE06, relaxed": 1.1}, "standard_deviation": {"r²SCAN": 3.8, "HSE06": 3.8, "DD-PBE0": 3.8, "HISS": 4.2, "HSE06, relaxed": 3.8}}, "log10 of the rate per second of the lowest hop found at charge −1 (F moves to another place), at 250 °C": {"sites": 14, "mean": {"r²SCAN": 4.6, "HSE06": 4.5, "DD-PBE0": 4.4, "HISS": 3.8, "HSE06, relaxed": 4.5}, "standard_deviation": {"r²SCAN": 2.7, "HSE06": 2.6, "DD-PBE0": 2.7, "HISS": 2.9, "HSE06, relaxed": 2.7}}, "log10 of the rate per second of the lowest hop found at charge −1 (F moves to another place), at 400 °C": {"sites": 14, "mean": {"r²SCAN": 6.5, "HSE06": 6.3, "DD-PBE0": 6.3, "HISS": 5.8, "HSE06, relaxed": 6.4}, "standard_deviation": {"r²SCAN": 2.1, "HSE06": 2.0, "DD-PBE0": 2.0, "HISS": 2.3, "HSE06, relaxed": 2.1}}}